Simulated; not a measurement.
{"series": "F adsorbed at steps", "what_changes": "the surface and its step", "about": "These values are gathered from the members' own records, and the series may have further members that aren't given here. A pair of members is compared in the methods that have both. The methods disagree on it if two put it in opposite orders, each by more than any stated margin, and it's otherwise too close to tell if one is within that margin. Signs are counted likewise. A percentage is null where the mean size is within the margin. Agreement between methods doesn't show that they're right.", "quantities": [{"quantity": "the binding to the step, in eV", "methods_and_checks": [{"for": ["the A step (close-packed, with a square microfacet) on Cu(111)", "the A step (close-packed, with a square microfacet) on Ru(0001)", "the B step (close-packed, with a triangular microfacet) on Cu(111)", "the B step (close-packed, with a triangular microfacet) on Ir(111)", "the B step (close-packed, with a triangular microfacet) on Rh(111)", "the B step (close-packed, with a triangular microfacet) on Ru(0001)", "the step along [010] on TiN(100)", "the step along [1-11] on Mo(110)", "the step along [1-11] on NiAl(110)", "the step along [1-11] on RuAl(110)", "the step along [1-11] on W(110)"], "about": "Single points in VASP on PBEsol's structures, each stretched to the method's own bulk lattice, at 0 K and with no reconstruction. The method missed our check of whether guests gather at steps: r²SCAN+rVV10 matched 27 of 29 observations on our usual k-mesh, but so does always guessing steps. The cell's size is the largest numerical error that we found. In PBEsol tests of guests on Cu, Mo and Ru, terraces about 1.5 times as wide moved the binding by 0.01 to 0.12 eV, which is 5 to 40% of those over 0.1 eV."}, {"for": ["the B step (close-packed, with a triangular microfacet) on Al(111)"], "about": "Single points in VASP on PBEsol's structures, each stretched to the method's own bulk lattice, at 0 K and with no reconstruction. The k-mesh is about 1.7 times as dense each way as our usual one. The method missed our check of whether guests gather at steps: r²SCAN+rVV10 matched 27 of 29 observations on our usual k-mesh, but so does always guessing steps. The cell's size is the largest numerical error that we found. In PBEsol tests of guests on Cu, Mo and Ru, terraces about 1.5 times as wide moved the binding by 0.01 to 0.12 eV, which is 5 to 40% of those over 0.1 eV."}, {"for": ["the B step (close-packed, with a triangular microfacet) on fcc Co(111)"], "about": "Single points in VASP on PBEsol's structures, each stretched to the method's own bulk lattice, at 0 K and with no reconstruction. The method missed our check of whether guests gather at steps: r²SCAN+rVV10 matched 27 of 29 observations on our usual k-mesh, but so does always guessing steps. The cell's size is the largest numerical error that we found. In PBEsol tests of guests on Cu, Mo and Ru, terraces about 1.5 times as wide moved the binding by 0.01 to 0.12 eV, which is 5 to 40% of those over 0.1 eV. For cobalt, r²SCAN+rVV10 may be unreliable. Unlike PBEsol, RPBE and the LDA, it puts the fcc crystal below the hcp one in our runs, and its energies of steps on fcc Co(100) are 53 to 71% above PBEsol's."}, {"for": ["the step along [011] on Cu(100)"], "about": "Single points in VASP on PBEsol's structures, each stretched to the method's own bulk lattice, at 0 K and with no reconstruction. The k-mesh is about 1.4 times as dense each way as our usual one. The method missed our check of whether guests gather at steps: r²SCAN+rVV10 matched 27 of 29 observations on our usual k-mesh, but so does always guessing steps. The cell's size is the largest numerical error that we found. In PBEsol tests of guests on Cu, Mo and Ru, terraces about 1.5 times as wide moved the binding by 0.01 to 0.12 eV, which is 5 to 40% of those over 0.1 eV."}], "members": [{"member": "the A step (close-packed, with a square microfacet) on Cu(111)", "r²SCAN+rVV10": 0.36, "PBEsol": 0.39, "RPBE": 0.4}, {"member": "the A step (close-packed, with a square microfacet) on Ru(0001)", "r²SCAN+rVV10": 0.53, "PBEsol": 0.54, "RPBE": 0.56}, {"member": "the B step (close-packed, with a triangular microfacet) on Al(111)", "r²SCAN+rVV10": 0.4, "PBEsol": 0.37, "RPBE": 0.35}, {"member": "the B step (close-packed, with a triangular microfacet) on Cu(111)", "r²SCAN+rVV10": 0.28, "PBEsol": 0.32, "RPBE": 0.34}, {"member": "the B step (close-packed, with a triangular microfacet) on Ir(111)", "r²SCAN+rVV10": 0.5, "PBEsol": 0.56, "RPBE": 0.54}, {"member": "the B step (close-packed, with a triangular microfacet) on Rh(111)", "note": "This metal is nearly magnetic, and spin wasn't tried, so r²SCAN+rVV10's values may not be of its lowest state.", "r²SCAN+rVV10": 0.31, "PBEsol": 0.39, "RPBE": 0.4}, {"member": "the B step (close-packed, with a triangular microfacet) on Ru(0001)", "r²SCAN+rVV10": 0.43, "PBEsol": 0.43, "RPBE": 0.45}, {"member": "the B step (close-packed, with a triangular microfacet) on fcc Co(111)", "r²SCAN+rVV10": 0.49, "PBEsol": 0.53, "RPBE": 0.56}, {"member": "the step along [010] on TiN(100)", "r²SCAN+rVV10": 0.95, "PBEsol": 0.88, "RPBE": 0.73}, {"member": "the step along [011] on Cu(100)", "r²SCAN+rVV10": 0.25, "PBEsol": 0.3, "RPBE": 0.29}, {"member": "the step along [1-11] on Mo(110)", "r²SCAN+rVV10": 0.66, "PBEsol": 0.66, "RPBE": 0.7}, {"member": "the step along [1-11] on NiAl(110)", "r²SCAN+rVV10": 0.66, "PBEsol": 0.57, "RPBE": 0.56}, {"member": "the step along [1-11] on RuAl(110)", "note": "In r²SCAN+rVV10, spin lowered most clean stepped slabs of this surface. It wasn't tried here, so that method's values may not be of its lowest state.", "r²SCAN+rVV10": 0.73, "PBEsol": 0.69, "RPBE": 0.67}, {"member": "the step along [1-11] on W(110)", "r²SCAN+rVV10": 0.99, "PBEsol": 0.88, "RPBE": 0.78}], "agreement": {"margin": 0.05, "all methods": {"on_each_member's_sign": {"agree": 14, "disagree": 0}, "on_each_pair's_order": {"agree": 72, "disagree": 0, "too_close_to_tell": 19}}, "PBEsol against r²SCAN+rVV10": {"on_each_member's_sign": {"agree": 14, "disagree": 0}, "on_each_pair's_order": {"agree": 73, "disagree": 0, "too_close_to_tell": 18}, "mean_difference": -0.00214, "mean_absolute_difference_as_percent_of_the_mean_size": 8.6, "mean_absolute_difference_in_changes_between_members_as_percent_of_their_mean_size": 25.4}, "RPBE against r²SCAN+rVV10": {"on_each_member's_sign": {"agree": 14, "disagree": 0}, "on_each_pair's_order": {"agree": 72, "disagree": 0, "too_close_to_tell": 19}, "mean_difference": -0.015, "mean_absolute_difference_as_percent_of_the_mean_size": 14.2, "mean_absolute_difference_in_changes_between_members_as_percent_of_their_mean_size": 39.9}}}]}